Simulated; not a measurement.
{"material": "Fm-3m NbN(100) on Fdd2 TiP₂S₆(110)", "family": "metals on semiconductors and insulators", "design": {"substrate": "TiP2S6", "film": "NbN", "fit": 1}, "method": "One abrupt interface between two stoichiometric slabs in vacuum, at 0 K, with the film strained to the substrate. Indices are on the axes of each space group's standard setting. Each crystal was relaxed beforehand in r²SCAN+rVV10 in VASP. The learned potential PET-MAD ranked its faces and endings, and with D3 chose the arrangement, and but for magnetic metals and some other magnets set the film's thinning and inner displacements and each slab's far face, which DFT holds as they are. r²SCAN+rVV10 in our DFT code (PAW, 480 eV, dipole correction) relaxed up to 6 Å on each side of the interface, and the same atoms of each slab alone, for up to three pairs of endings. The values are those of the pair with the highest work of separation less the cost of its two cuts, which is the potential's less what the bare slabs gain in DFT. Band edges are those of the unstrained bulk crystals in HSE06, plus any spin–orbit shift from r²SCAN in VASP, lined up by the atoms' potentials in each slab's middle, and followed to the interface along any field there.", "check_against_measurements": {"summary": "The barriers were compared with published measurements on 249 pairs, whatever face was measured and with a pair's two barriers related by its measured gap, and were 0.45 eV off for electrons and 0.53 for holes (root mean square), with the largest misses on wide gaps. Their differences between two substrates under one metal beat predicting none, though for electrons only narrowly without the gaps of over 5 eV, but those between two metals on one substrate didn't: they were 0.44 eV off against 0.38, though 70% of those measured at 0.2 eV or more had the right sign. The works were compared with those of 62 pairs, mostly from liquid drops on ceramics or glass and then raised by 28% (the median by which the solid metals' calculated surface energies exceed their liquids' measured surface tensions), and were 0.76 J/m² too high on average, most of all on nitrides, SiC and diamond, and their differences were worse than predicting none (1.04 against 0.54 J/m²). The dipole is unchecked. Where two metals' barriers were calculated to differ by 0.65 eV or more, the measured difference was typically a third of that, so a ranking of metals is the calculation's, and may not hold in real contacts. The 25 electron barriers that were calculated at 0.6 eV or less, with 1.5 eV or more for holes, were 0.5 eV too low on average. About a fifth of the library was added after this comparison: most of its magnets, ordered alloys and semimetals, every crystal of over 24 atoms, and those with Pr, Nd or a noble gas. Eleven electron barriers with those metals, seven of them Cr's, were then 0.77 eV off, or 0.43 without Cr on BN, which was 2.2 eV too low. Three more were stopped unfinished.", "properties": {"electron barrier": {"bar": "missed, with an error in a change of substrate of 0.63 eV, against a bar of 0.40 and 1.31 for predicting no change", "least_change_taken_as_resolved": "0.65 eV"}, "hole barrier": {"bar": "missed, with an error in a change of substrate of 0.80 eV, against a bar of 0.40 and 1.71 for predicting no change", "least_change_taken_as_resolved": "0.8 eV"}}, "failed": {"a barrier's change between two metals on one substrate": "an error of 0.44 eV, against a bar of 0.40 and 0.38 for predicting no change", "work of separation": "an error in a change of 1.04 J/m², against a bar of 0.45 and 0.54 for predicting no change"}}, "known_limit": "Against measurements of liquid metals on crystals with a gap, this method's works of separation did worse than predicting no change. They are those of ideal, clean faces, and can be many times the measured ones, above all on diamond, SiC and nitrides. Our DFT code often warns that a k-mesh, which is shifted off Γ, lacks the crystal's symmetry. For 107 bulk crystals with that warning, the HSE06 gaps were within 0.1 eV of VASP's. Its effect on the slabs is untested.", "warnings": ["Nothing tests how far the two crystals would react in time, or whether this interface could be grown. Other faces, endings or oxygen contents can give very different values."], "caution": "Some of these results are doubtful; see the notes after them.", "substrate": {"formula": "TiP2S6", "space_group": "Fdd2", "lattice_lengths_A": [7.633, 11.07, 21.064], "face": "(110)", "cells_in_the_ending": 1, "outer_planes_before_relaxing": "S₂, S₄ at 0.4 Å, P at 0.8 Å, P at 1.6 Å (the cut goes through a plane of PS₆, and leaves it partly filled, with S₂)", "on_the_relaxed_bare_face": "each element's outermost atom lies at a depth of 0.0 Å for S, 0.6 Å for P and 1.7 Å for Ti", "hse06_gap_eV": 2.33, "r2scan_rvv10_gap_without_spin_orbit_coupling_eV": 1.57, "spin_orbit_coupling_included": false, "bare_ionisation_energy_eV": 7.2, "bare_electron_affinity_eV": 4.87}, "film": {"formula": "NbN", "space_group": "Fm-3m", "lattice_lengths_A": [4.404, 4.404, 4.404], "face": "(100)", "cells_in_the_ending": 1, "outer_planes_before_relaxing": "NbN, NbN at 2.2 Å", "on_the_relaxed_bare_face": "each element's outermost atom lies at a depth of 0.0 Å for N and 0.4 Å for Nb", "note": "The lattice lengths are the unstrained crystal's, and the bare levels the strained film's.", "bare_work_function_eV": 3.16}, "fit": "15 cells of NbN(100) on 1 of TiP₂S₆(110), with [01-3] along [1-10], in 141.6 Å² and 288 atoms; the film is strained by +0.8% and −3.5% in the plane and +0.7% along its normal", "values": {"electron_barrier_eV": 0.35, "hole_barrier_eV": 1.98, "work_of_separation_J_per_m2": 0.99, "shortest_distance_across_A": 2.53, "interface_dipole_eV": -2.06}, "standard_errors": {}, "definitions": {"electron_barrier_eV": "The substrate's conduction edge less the Fermi level.", "hole_barrier_eV": "The Fermi level less the substrate's valence edge.", "work_of_separation_J_per_m2": "The energy to part the interface into two relaxed slabs, with the film still strained.", "shortest_distance_across_A": "The shortest distance between an atom of the substrate and one of the film.", "interface_dipole_eV": "How far joining raises the film's levels against the substrate's, from where a common vacuum level puts them."}, "search": ["the learned potential PET-MAD, with D3's dispersion, relaxed 32 placings, and has a work of separation of 0.95 J/m² for this one", "TiP₂S₆ ends, before relaxing and in one cell of its face, in S₂, S₄ at 0.4 Å, P at 0.8 Å, P at 1.6 Å (the cut goes through a plane of PS₆, and leaves it partly filled, with S₂)", "NbN ends, before relaxing and in one cell of its face, in NbN, NbN at 2.2 Å"], "other_endings": [], "bonding": "shortest distance across 2.53 Å (Nb–S, the film's atom first); contacts within 1.17 times their covalent radii and 0.7 Å of both atoms' shortest: Nb–S 4.2 per nm² at 2.53–2.71 Å", "structure": {"cell_A": [[6.723, 0.0, 0.0], [0.0, 21.064, 0.0], [0.0, 0.0, 46.08]], "symbols": "S S S S S S P P Ti Ti P P S S S S S S S S S S S S P P Ti Ti P P S S S S S S S S S S S S P P Ti Ti P P S S S S S S S S S S S S P P Ti Ti P P S S S S S S S S S S S S P P Ti Ti P P S S S S S S S S S S S S P P Ti Ti P P S S S S S S Nb N Nb N Nb N Nb N Nb N Nb N Nb N Nb N Nb N Nb N Nb N Nb N Nb N Nb N Nb N Nb N Nb N Nb N Nb N Nb N Nb N Nb N Nb N Nb N Nb N Nb N Nb N Nb N Nb N Nb N Nb N Nb N Nb N Nb N Nb N Nb N Nb N Nb N Nb N Nb N Nb N Nb N Nb N Nb N Nb N Nb N Nb N Nb N Nb N Nb N Nb N Nb N Nb N Nb N Nb N Nb N Nb N Nb N Nb N Nb N Nb N Nb N Nb N Nb N Nb N Nb N Nb N Nb N Nb N Nb N Nb N Nb N Nb N Nb N Nb N Nb N Nb N Nb N Nb N Nb N Nb N Nb N Nb N Nb N Nb N Nb N Nb N Nb N Nb N Nb N", "substrate_atoms": 108, "positions_from_the_learned_potential_A": [[5.02, 15.74, 6.64], [4.81, 12.39, 6.88], [1.91, 14.22, 6.89], [1.94, 10.34, 7.31], [4.95, 8.81, 7.37], [1.49, 6.89, 7.31], [3.81, 14.36, 7.22], [1.53, 8.69, 8.35], [4.11, 10.92, 8.36], [1.37, 6.15, 9.51], [6.11, 8.8, 8.99], [4.07, 14.11, 9.44], [3.35, 4.99, 10.08], [5.97, 7.07, 10.11], [2.46, 8.29, 10.1], [5.83, 10.48, 10.03], [6.04, 14.18, 10.01], [2.82, 1.65, 10.04], [3.13, 12.36, 9.98], [0.27, 4.04, 9.87], [0.05, 20.79, 10.18], [3.13, 19.42, 10.32], [6.52, 17.45, 10.33], [3.19, 15.63, 10.45], [2.09, 3.45, 10.54], [6.37, 19.18, 11.35], [1.94, 21.04, 11.69], [5.27, 15.76, 11.62], [4.25, 19.19, 11.98], [2.03, 3.41, 12.77], [0.65, 15.52, 12.95], [4.09, 17.45, 12.98], [0.74, 19.42, 13.04], [3.87, 20.79, 13.15], [3.99, 3.62, 13.2], [0.57, 12.19, 13.21], [1.15, 1.65, 13.27], [4.45, 14.15, 13.28], [4.57, 10.26, 13.33], [0.98, 8.89, 13.44], [4.35, 6.92, 13.5], [1.07, 4.99, 13.54], [6.41, 13.94, 13.72], [4.2, 8.67, 14.51], [6.5, 10.53, 14.81], [3.14, 5.26, 14.81], [2.08, 8.67, 15.12], [6.59, 13.94, 15.91], [5.21, 4.99, 16.09], [1.93, 6.92, 16.12], [5.3, 8.89, 16.18], [1.7, 10.26, 16.29], [1.83, 14.15, 16.35], [5.13, 1.65, 16.36], [5.71, 12.19, 16.41], [2.28, 3.62, 16.42], [2.41, 20.79, 16.48], [5.53, 19.42, 16.58], [2.18, 17.45, 16.64], [5.63, 15.52, 16.68], [4.24, 3.41, 16.86], [2.03, 19.21, 17.65], [4.33, 21.06, 17.95], [0.97, 15.79, 17.95], [6.64, 19.21, 18.26], [4.42, 3.41, 19.05], [3.04, 15.52, 19.23], [6.48, 17.45, 19.27], [3.13, 19.42, 19.33], [6.26, 20.79, 19.43], [6.38, 3.62, 19.49], [2.96, 12.19, 19.5], [3.54, 1.65, 19.55], [0.12, 14.15, 19.56], [0.24, 10.26, 19.62], [3.37, 8.89, 19.73], [0.02, 6.92, 19.79], [3.46, 4.99, 19.82], [2.08, 13.94, 20.0], [6.57, 8.68, 20.79], [2.16, 10.51, 21.07], [5.52, 5.27, 21.06], [4.46, 8.66, 21.42], [2.25, 13.88, 22.23], [0.88, 5.03, 22.33], [4.32, 6.9, 22.43], [0.96, 8.88, 22.46], [4.05, 10.24, 22.6], [4.27, 13.97, 22.63], [1.05, 1.71, 22.66], [1.31, 12.18, 22.74], [4.74, 3.46, 22.58], [5.03, 20.87, 22.87], [1.57, 19.45, 22.86], [4.89, 17.6, 22.59], [1.39, 15.54, 23.06], [6.69, 3.4, 23.06], [4.64, 19.16, 23.9], [0.33, 21.04, 24.11], [3.64, 15.95, 23.68], [2.53, 18.94, 24.63], [0.01, 3.6, 25.25], [4.31, 15.94, 25.73], [5.93, 19.22, 25.52], [2.43, 20.83, 25.59], [1.92, 3.96, 25.73], [6.15, 1.6, 25.74], [5.39, 5.05, 25.66], [2.03, 1.61, 39.15], [0.01, 0.91, 39.44], [0.01, 0.92, 37.22], [2.02, 1.62, 37.02], [2.02, 1.61, 34.85], [0.0, 0.91, 34.85], [0.09, 0.86, 32.74], [2.04, 1.76, 32.56], [2.04, 1.72, 30.26], [0.08, 0.87, 30.48], [6.7, 1.12, 28.24], [2.05, 1.72, 28.1], [3.37, 4.42, 39.15], [1.35, 3.72, 39.44], [1.35, 3.73, 37.22], [3.37, 4.43, 37.02], [3.37, 4.42, 34.85], [1.35, 3.72, 34.85], [1.36, 3.88, 32.74], [3.36, 4.68, 32.59], [3.36, 4.63, 30.31], [1.37, 3.82, 30.52], [1.46, 3.86, 28.26], [3.45, 4.55, 28.17], [6.06, 3.02, 39.15], [4.04, 2.31, 39.44], [4.04, 2.32, 37.22], [6.06, 3.02, 37.02], [6.06, 3.02, 34.85], [4.04, 2.31, 34.85], [4.04, 2.57, 32.74], [6.14, 2.96, 32.58], [6.14, 2.98, 30.31], [4.03, 2.53, 30.49], [4.07, 2.39, 28.33], [6.09, 3.19, 28.19], [2.03, 8.63, 39.15], [0.01, 7.93, 39.44], [0.01, 7.94, 37.22], [2.02, 8.64, 37.02], [2.02, 8.63, 34.85], [0.0, 7.93, 34.85], [0.02, 8.1, 32.74], [2.02, 8.89, 32.55], [2.03, 8.84, 30.28], [0.04, 8.03, 30.47], [0.05, 8.08, 28.33], [2.07, 8.75, 28.04], [4.71, 7.23, 39.15], [2.7, 6.53, 39.44], [2.7, 6.53, 37.22], [4.71, 7.24, 37.02], [4.71, 7.23, 34.85], [2.69, 6.53, 34.85], [2.7, 6.8, 32.75], [4.8, 7.18, 32.55], [4.79, 7.19, 30.27], [2.7, 6.75, 30.49], [2.74, 6.68, 28.34], [4.76, 7.38, 28.07], [0.68, 5.82, 39.15], [5.39, 5.12, 39.44], [5.39, 5.13, 37.22], [0.68, 5.83, 37.02], [0.68, 5.83, 34.85], [5.38, 5.12, 34.85], [5.47, 5.09, 32.74], [0.71, 5.99, 32.56], [0.71, 5.91, 30.28], [5.45, 5.08, 30.49], [5.46, 5.26, 28.23], [0.75, 5.98, 28.1], [3.37, 11.44, 39.15], [1.35, 10.74, 39.44], [1.35, 10.75, 37.22], [3.37, 11.45, 37.02], [3.37, 11.44, 34.85], [1.35, 10.74, 34.85], [1.36, 11.01, 32.75], [3.45, 11.4, 32.54], [3.45, 11.43, 30.28], [1.36, 10.97, 30.48], [1.38, 10.84, 28.33], [3.4, 11.56, 28.05], [6.06, 10.04, 39.15], [4.04, 9.34, 39.44], [4.04, 9.34, 37.22], [6.06, 10.04, 37.02], [6.06, 10.04, 34.85], [4.04, 9.34, 34.85], [4.13, 9.3, 32.74], [6.09, 10.2, 32.54], [6.09, 10.16, 30.27], [4.12, 9.3, 30.48], [4.08, 9.46, 28.33], [6.1, 10.14, 28.01], [2.03, 15.65, 39.15], [0.01, 14.95, 39.44], [0.01, 14.96, 37.22], [2.02, 15.66, 37.02], [2.02, 15.65, 34.85], [0.0, 14.95, 34.85], [0.02, 15.22, 32.74], [2.11, 15.61, 32.54], [2.11, 15.65, 30.26], [0.0, 15.2, 30.47], [0.05, 15.01, 28.32], [2.04, 15.74, 28.06], [4.71, 14.25, 39.15], [2.7, 13.55, 39.44], [2.7, 13.56, 37.22], [4.71, 14.26, 37.02], [4.71, 14.25, 34.85], [2.69, 13.55, 34.85], [2.79, 13.52, 32.74], [4.74, 14.42, 32.57], [4.73, 14.41, 30.29], [2.78, 13.53, 30.48], [2.72, 13.65, 28.32], [4.76, 14.28, 28.14], [0.68, 12.85, 39.15], [5.39, 12.14, 39.44], [5.39, 12.15, 37.22], [0.68, 12.85, 37.02], [0.68, 12.85, 34.85], [5.38, 12.14, 34.85], [5.39, 12.31, 32.74], [0.67, 13.1, 32.55], [0.69, 13.07, 30.28], [5.42, 12.29, 30.47], [5.44, 12.21, 28.33], [0.72, 12.94, 28.03], [3.37, 18.46, 39.15], [1.35, 17.76, 39.44], [1.35, 17.77, 37.22], [3.37, 18.47, 37.02], [3.37, 18.46, 34.85], [1.35, 17.76, 34.85], [1.43, 17.73, 32.73], [3.39, 18.62, 32.53], [3.4, 18.59, 30.21], [1.42, 17.74, 30.45], [1.39, 17.85, 28.28], [3.38, 18.54, 28.0], [6.06, 17.06, 39.15], [4.04, 16.36, 39.44], [4.04, 16.36, 37.22], [6.06, 17.07, 37.02], [6.06, 17.06, 34.85], [4.04, 16.36, 34.85], [4.05, 16.54, 32.74], [6.05, 17.31, 32.56], [6.04, 17.3, 30.25], [4.07, 16.51, 30.48], [4.07, 16.42, 28.21], [6.11, 17.12, 28.09], [4.71, 0.21, 39.15], [2.7, 20.57, 39.44], [2.7, 20.58, 37.22], [4.71, 0.21, 37.02], [4.71, 0.21, 34.85], [2.69, 20.57, 34.85], [2.7, 20.72, 32.73], [4.7, 0.45, 32.57], [4.72, 0.42, 30.26], [2.72, 20.68, 30.46], [2.68, 20.66, 28.19], [4.72, 0.3, 28.1], [0.68, 19.87, 39.15], [5.39, 19.17, 39.44], [5.39, 19.17, 37.22], [0.68, 19.87, 37.02], [0.68, 19.87, 34.85], [5.38, 19.16, 34.85], [5.39, 19.42, 32.74], [0.75, 19.81, 32.54], [0.75, 19.85, 30.25], [5.38, 19.39, 30.45], [5.41, 19.24, 28.2], [0.68, 19.98, 28.1]], "relaxed_positions_A": [[5.02, 15.74, 6.64], [4.81, 12.39, 6.88], [1.91, 14.22, 6.89], [1.94, 10.34, 7.31], [4.95, 8.81, 7.37], [1.49, 6.89, 7.31], [3.81, 14.36, 7.22], [1.53, 8.69, 8.35], [4.11, 10.92, 8.36], [1.37, 6.15, 9.51], [6.11, 8.8, 8.99], [4.07, 14.11, 9.44], [3.35, 4.99, 10.08], [5.97, 7.07, 10.11], [2.46, 8.29, 10.1], [5.83, 10.48, 10.03], [6.04, 14.18, 10.01], [2.82, 1.65, 10.04], [3.13, 12.36, 9.98], [0.27, 4.04, 9.87], [0.05, 20.79, 10.18], [3.13, 19.42, 10.32], [6.52, 17.45, 10.33], [3.19, 15.63, 10.45], [2.09, 3.45, 10.54], [6.37, 19.18, 11.35], [1.94, 21.04, 11.69], [5.27, 15.76, 11.62], [4.25, 19.19, 11.98], [2.03, 3.41, 12.77], [0.65, 15.52, 12.95], [4.09, 17.45, 12.98], [0.74, 19.42, 13.04], [3.87, 20.79, 13.15], [3.99, 3.62, 13.2], [0.57, 12.19, 13.21], [1.15, 1.65, 13.27], [4.45, 14.15, 13.28], [4.57, 10.26, 13.33], [0.98, 8.89, 13.44], [4.35, 6.92, 13.5], [1.07, 4.99, 13.54], [6.41, 13.94, 13.72], [4.2, 8.67, 14.51], [6.5, 10.53, 14.81], [3.14, 5.26, 14.81], [2.08, 8.67, 15.12], [6.59, 13.94, 15.91], [5.21, 4.99, 16.09], [1.93, 6.92, 16.12], [5.3, 8.89, 16.18], [1.7, 10.26, 16.29], [1.83, 14.15, 16.35], [5.13, 1.65, 16.36], [5.71, 12.19, 16.41], [2.28, 3.62, 16.42], [2.41, 20.79, 16.48], [5.53, 19.42, 16.58], [2.18, 17.45, 16.64], [5.63, 15.52, 16.68], [4.24, 3.41, 16.86], [2.03, 19.21, 17.65], [4.33, 21.06, 17.95], [0.97, 15.79, 17.95], [6.64, 19.21, 18.26], [4.42, 3.41, 19.05], [3.04, 15.52, 19.23], [6.48, 17.45, 19.27], [3.13, 19.42, 19.33], [6.26, 20.79, 19.43], [6.38, 3.62, 19.49], [2.96, 12.19, 19.5], [3.54, 1.65, 19.55], [0.12, 14.15, 19.56], [0.24, 10.26, 19.62], [3.37, 8.89, 19.73], [0.02, 6.92, 19.79], [3.46, 4.99, 19.82], [2.08, 13.94, 20.0], [6.57, 8.67, 20.8], [2.16, 10.51, 21.08], [5.53, 5.25, 21.08], [4.45, 8.65, 21.42], [2.31, 13.88, 22.22], [0.88, 5.08, 22.34], [4.3, 6.9, 22.42], [0.95, 8.89, 22.47], [4.06, 10.23, 22.61], [4.35, 13.91, 22.56], [1.04, 1.77, 22.65], [1.35, 12.18, 22.75], [4.75, 3.51, 22.62], [5.06, 20.92, 22.93], [1.65, 19.53, 22.92], [4.87, 17.7, 22.53], [1.52, 15.56, 23.08], [6.71, 3.46, 23.11], [4.69, 19.2, 23.94], [0.38, 21.11, 24.16], [3.79, 15.93, 23.59], [2.58, 19.07, 24.73], [0.07, 3.65, 25.31], [4.44, 16.05, 25.62], [6.04, 19.23, 25.51], [2.5, 21.0, 25.59], [2.0, 3.98, 25.74], [6.1, 1.69, 25.78], [5.48, 5.13, 25.68], [2.23, 1.73, 39.15], [0.21, 1.03, 39.44], [0.21, 1.04, 37.23], [2.23, 1.74, 37.02], [2.22, 1.73, 34.85], [0.2, 1.03, 34.85], [0.24, 0.81, 32.76], [2.2, 1.72, 32.6], [2.28, 1.56, 30.26], [0.22, 0.95, 30.51], [6.81, 1.12, 28.24], [2.18, 1.81, 28.12], [3.57, 4.54, 39.15], [1.55, 3.84, 39.44], [1.55, 3.85, 37.23], [3.57, 4.55, 37.02], [3.57, 4.54, 34.85], [1.55, 3.84, 34.85], [1.47, 3.89, 32.69], [3.56, 4.65, 32.65], [3.5, 4.54, 30.38], [1.56, 3.68, 30.51], [1.58, 3.94, 28.29], [3.6, 4.59, 28.25], [6.26, 3.14, 39.15], [4.24, 2.44, 39.44], [4.24, 2.44, 37.23], [6.26, 3.15, 37.02], [6.26, 3.14, 34.85], [4.24, 2.44, 34.85], [4.19, 2.52, 32.73], [6.26, 2.96, 32.6], [6.31, 2.98, 30.32], [4.22, 2.49, 30.49], [4.28, 2.37, 28.31], [6.24, 3.27, 28.23], [2.23, 8.76, 39.15], [0.21, 8.05, 39.44], [0.21, 8.06, 37.23], [2.23, 8.76, 37.02], [2.22, 8.76, 34.85], [0.2, 8.05, 34.85], [0.13, 8.18, 32.75], [2.18, 8.86, 32.53], [2.28, 8.71, 30.28], [0.23, 8.05, 30.41], [0.18, 8.09, 28.31], [2.2, 8.8, 27.97], [4.92, 7.35, 39.15], [2.9, 6.65, 39.44], [2.9, 6.66, 37.23], [4.92, 7.36, 37.02], [4.91, 7.35, 34.85], [2.89, 6.65, 34.85], [2.93, 6.84, 32.76], [4.98, 7.23, 32.51], [4.98, 7.2, 30.25], [2.92, 6.64, 30.49], [2.89, 6.78, 28.35], [4.89, 7.41, 27.93], [0.88, 5.95, 39.15], [5.59, 5.25, 39.44], [5.59, 5.25, 37.23], [0.88, 5.95, 37.02], [0.88, 5.95, 34.85], [5.58, 5.24, 34.85], [5.7, 5.1, 32.73], [0.92, 6.06, 32.59], [0.91, 5.83, 30.34], [5.6, 5.1, 30.48], [5.59, 5.38, 28.25], [0.92, 6.02, 28.08], [3.57, 11.56, 39.15], [1.55, 10.86, 39.44], [1.55, 10.87, 37.23], [3.57, 11.57, 37.02], [3.57, 11.56, 34.85], [1.55, 10.86, 34.85], [1.55, 10.97, 32.77], [3.62, 11.47, 32.51], [3.58, 11.57, 30.26], [1.58, 10.79, 30.43], [1.57, 10.84, 28.3], [3.6, 11.48, 27.93], [6.26, 10.16, 39.15], [4.24, 9.46, 39.44], [4.24, 9.47, 37.23], [6.26, 10.17, 37.02], [6.26, 10.16, 34.85], [4.24, 9.46, 34.85], [4.29, 9.33, 32.74], [6.24, 10.26, 32.53], [6.26, 10.24, 30.27], [4.29, 9.4, 30.42], [4.25, 9.43, 28.31], [6.27, 10.13, 27.94], [2.23, 15.78, 39.15], [0.21, 15.08, 39.44], [0.21, 15.08, 37.23], [2.23, 15.78, 37.02], [2.22, 15.78, 34.85], [0.2, 15.07, 34.85], [0.21, 15.08, 32.75], [2.24, 15.65, 32.45], [2.24, 15.87, 30.18], [0.23, 15.08, 30.33], [0.22, 14.92, 28.22], [2.24, 15.61, 27.94], [4.92, 14.37, 39.15], [2.9, 13.67, 39.44], [2.9, 13.68, 37.23], [4.92, 14.38, 37.02], [4.91, 14.37, 34.85], [2.89, 13.67, 34.85], [2.95, 13.57, 32.75], [4.92, 14.4, 32.46], [4.89, 14.5, 30.18], [2.89, 13.71, 30.36], [2.94, 13.54, 28.25], [4.95, 14.17, 27.96], [0.88, 12.97, 39.15], [5.59, 12.27, 39.44], [5.59, 12.27, 37.23], [0.88, 12.98, 37.02], [0.88, 12.97, 34.85], [5.58, 12.27, 34.85], [5.56, 12.36, 32.76], [0.88, 13.02, 32.48], [0.89, 12.9, 30.23], [5.56, 12.36, 30.41], [5.63, 12.15, 28.28], [0.91, 12.88, 27.89], [3.57, 18.59, 39.15], [1.55, 17.88, 39.44], [1.55, 17.89, 37.23], [3.57, 18.59, 37.02], [3.57, 18.59, 34.85], [1.55, 17.88, 34.85], [1.62, 17.71, 32.77], [3.6, 18.55, 32.57], [3.55, 18.53, 30.19], [1.51, 17.93, 30.43], [1.63, 17.64, 28.24], [3.57, 18.51, 28.06], [6.26, 17.18, 39.15], [4.24, 16.48, 39.44], [4.24, 16.49, 37.23], [6.26, 17.19, 37.02], [6.26, 17.18, 34.85], [4.24, 16.48, 34.85], [4.2, 16.42, 32.75], [6.25, 17.16, 32.52], [6.24, 17.27, 30.17], [4.26, 16.52, 30.46], [4.31, 16.26, 28.14], [6.32, 17.03, 27.96], [4.92, 0.33, 39.15], [2.9, 20.69, 39.44], [2.9, 20.7, 37.23], [4.92, 0.34, 37.02], [4.91, 0.33, 34.85], [2.89, 20.69, 34.85], [2.85, 20.64, 32.73], [4.87, 0.33, 32.59], [4.86, 0.4, 30.26], [2.91, 20.55, 30.44], [2.79, 20.79, 28.16], [4.85, 0.19, 28.11], [0.88, 19.99, 39.15], [5.59, 19.29, 39.44], [5.59, 19.3, 37.23], [0.88, 20.0, 37.02], [0.88, 19.99, 34.85], [5.58, 19.29, 34.85], [5.63, 19.28, 32.73], [0.93, 19.8, 32.51], [0.83, 20.01, 30.21], [5.52, 19.34, 30.43], [5.63, 19.11, 28.19], [0.87, 19.92, 28.09]], "largest_force_eV_per_A": 0.087}, "notes_on_the_results": {"warnings": ["The slab of TiP₂S₆ carries a field, by which its levels are put 0.31 eV lower at the interface than in its middle. The values are less sure for that.", "Alone, the slab of TiP₂S₆ has states deep in its gap, as a face that isn't fully reconstructed does. Its bare levels, the dipole and the work may therefore be far from a real surface's, and so may the line-up where the crystals hardly bond.", "The joined cell has rearranged, moving an atom of S in TiP₂S₆ by 2.7 Å, and another search could end elsewhere.", "The crystals have begun to react or mix, and the values include that. These atoms have lost at least half of their shortest bonds to their own crystal, and are bonded to the other: 1 S of TiP₂S₆ (from P to Nb).", "Alone, the slab of TiP₂S₆ has rearranged, moving an atom of Ti by 1.5 Å. Its bare levels are that slab's, and the work is measured against it."]}, "run_times": ["structure search with the learned potential PET-MAD and D3 (288 atoms): 878 s on 16 vCPUs (AMD EPYC).", "r²SCAN+rVV10 potentials and edges of a bulk crystal in our DFT code (18 atoms): 48 s on 16 vCPUs (Intel Xeon).", "HSE06 band edges of a bulk crystal in our DFT code (18 atoms): 22 s on 16 vCPUs (AMD EPYC).", "r²SCAN+rVV10 relaxation of a slab in our DFT code, 3 runs (288 atoms): 2,333 to 3,369 s each on 60 vCPUs (AMD EPYC, Intel Xeon).", "r²SCAN+rVV10 single point of a slab in our DFT code (288 atoms): 395 s on 60 vCPUs (AMD EPYC).", "r²SCAN+rVV10 relaxation of a slab in our DFT code, 2 runs (108 to 180 atoms): 368 to 838 s each on 16 vCPUs (AMD EPYC, Intel Xeon).", "r²SCAN+rVV10 single point of a slab in our DFT code, 2 runs (108 to 180 atoms): 105 to 241 s each on 16 vCPUs (AMD EPYC)."]}